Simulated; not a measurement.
{"formula": "Fr3KCd2F9", "space_group": "P-3m1", "property": "magnetic ordering temperature, exchange couplings and magnons", "method": {"name": "r²SCAN linear response, with a classical Monte Carlo", "program": "The DFT code and UppASD 6.0.2"}, "notes": ["These values belong to the calculated collinear order, which may well not be the real one, and another order would have others.", "The spins are turned slightly, with all the electrons free to relax, and the energy is mapped on E = −Σ J e·e over pairs of unit vectors, so a positive J favours parallel spins.", "The Curie–Weiss temperature is much rougher than an ordering temperature, and can have the wrong sign where couplings compete.", "A coupling's neighbours are the number of such pairs that an atom of its first site has, on average.", "An element's sites are numbered as they come in the structure.", "The values leave out spin–orbit coupling.", "The remaining notes are on the crystal's structure and ground state.", "Nearly all the compounds of Fr from which the hull is built are copies of like elements' compounds, so a missing competing phase is likelier than usual.", "Without a U, r²SCAN can turn an insulating oxide or halide with moments into a metal.", "r²SCAN can give a metal moments that are too large, or that the real one lacks, and can choose the wrong order."], "caution": "Some of these results are doubtful; see the notes after them.", "values": {"curie_temperature_K": 79, "mean_field_temperature_K": 186, "curie_weiss_temperature_K": 184, "model_keeps_the_order": true, "magnon_bandwidth_meV": 1440, "mean_spins_with_what_they_induce_μB": {"Cd": 0.16, "F1": 0.08, "F2": 0.07}, "chief_couplings": [{"pair": "Cd–F2", "distance_Å": 2.15, "neighbours": 3, "J_meV": 12.4}, {"pair": "Cd–F2", "distance_Å": 6.62, "neighbours": 3, "J_meV": 1.8}, {"pair": "Cd–F1", "distance_Å": 2.24, "neighbours": 3, "J_meV": 10.4}, {"pair": "F2–F2", "distance_Å": 3.02, "neighbours": 2, "J_meV": 0.7}, {"pair": "F2–F2", "distance_Å": 3.5, "neighbours": 2, "J_meV": 0.1}, {"pair": "F2–F2", "distance_Å": 8.77, "neighbours": 1, "J_meV": 0.9}, {"pair": "F2–F2", "distance_Å": 8.77, "neighbours": 4, "J_meV": 0.0}, {"pair": "F1–F2", "distance_Å": 3.06, "neighbours": 4, "J_meV": 0.6}, {"pair": "F1–F2", "distance_Å": 4.38, "neighbours": 2, "J_meV": 6.9}, {"pair": "F1–F1", "distance_Å": 3.26, "neighbours": 4, "J_meV": 0.39}, {"pair": "Cd–Cd", "distance_Å": 4.47, "neighbours": 3, "J_meV": 3.4}]}, "structure": {"cell": {"a": 6.511, "c": 8.044}, "sites": [["Fr", "1a", 0, 0, 0], ["Fr", "2d", "1/3", "2/3", 0.3459], ["K", "1b", 0, 0, 0.5], ["Cd", "2d", "1/3", "2/3", 0.8494], ["F", "3e", 0.5, 0, 0], ["F", "6i", 0.179, 0.821, 0.6931]], "relaxed_in": "r²SCAN", "starting_structure": "a guess, made by putting other elements into another crystal's structure, with its cell estimated from like compounds, by learned potentials and a fit to DFT's volumes"}, "ground_state": {"method": "r²SCAN", "program": "dft", "energy_above_hull_meV_per_atom": 2, "magnetic_order": "ferromagnetic", "kind_of_order_is_decided_in_this_method": false}, "notes_on_the_results": {"notes": ["No d or f shell in it has a moment of over 0.25 μB, so the model takes the atoms with the largest moments for its spins. Such moments needn't act as rigid spins, so its temperatures may be far off.", "An oxide or a halide without a gap is often a false metal, whose couplings can be far from the real crystal's.", "In this calculation it is a metal.", "All of one atom's couplings add up to: Cd +85.4, F1 +38.6, F2 +26.2 meV. The model fades them out between 12 and 24 Å, and each sum is of the faded ones, though the chief couplings are given whole.", "In the model this order is stable against every small turn, so no spiral, canting or other order lies lower.", "Moments this small change their size as they turn, which the model leaves out, so the temperatures may be wrong by a factor of two or more.", "The magnons are from linear spin-wave theory without anisotropy, and the stiffness D of ħω = Dq² is 457 meV Å², the geometric mean of three principal values that run from 160 to 770. That is an exchange stiffness A of 0.62 pJ/m. But the long waves depend too much on distant couplings for that to be given as a value. The higher magnons would be broadened by the electrons' spin flips. The model holds these small moments at a fixed size, so its magnons may be far off.", "The response is on a k-mesh of 384 points, with a smearing of 0.1 eV.", "A metal's distant couplings converge slowly. In our test on 142 metals of up to 16 atoms, by the force theorem, a k-mesh 1.5 times as fine, with the couplings faded out by 36 Å, changed the mean-field temperature by a median 1%. It changed those stiffnesses and magnon speeds that we would give as values by a median 3%, and one in ten by over 14%, and it reversed the order's stability against small turns in 9 of the metals.", "The remaining notes are on the crystal's structure and ground state.", "The magnetic order is undecided, since a rougher run with opposed spins, which are slight within the atomic spheres, ended near or below parallel spins and wasn't followed up.", "The ground state's Fermi level lies about 0.2 eV below a gap of about 4.9 eV, with 1 hole between them for every 15 atoms."]}, "run_times": {"this_property": ["r²SCAN single point (15 atoms, 4×4×4 k-mesh, spin-polarised, light settings): 34 s on 4 vCPUs (Intel Xeon).", "r²SCAN single point with exchange couplings (15 atoms, 384 k-points, spin-polarised): 8.8 min on 16 vCPUs (Intel Xeon).", "UppASD, classical Heisenberg Monte Carlo temperature scan with the model's ground state and spin waves (11 spins and 11,830 couplings per cell, supercells of some thousands of spins): 22 min on 2 vCPUs (AMD EPYC).", "Together these used 3.1 vCPU-hours."]}}